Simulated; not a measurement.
{"formula": "Hf3VIr12", "space_group": "P4/mmm", "property": "orbital make-up of the electronic states", "method": {"name": "r²SCAN, with Löwdin's projections of the states", "program": "our DFT code", "known_error": "In our tests on 61 crystals, our DFT code and VASP agreed within 0.05 eV on a centre and 1 point on a share nine times in ten, but another choice of orbitals often changes a share by 10 to 60% of itself, and typically moves a centre by 0.1 eV, or by 0.3 for an early metal's d and 0.7 for a metal's p."}, "notes": ["Our DFT code projects the states on free atoms' orbitals, made orthogonal by Löwdin's method, and our own script averages over energy, so counts and shares are approximate.", "A shell's centre is the mean energy of the middle 80% of its filled states, over all its element's atoms, and its marks are the means around their 10% and 90% points. Its count includes its share of the bonds, so a formally empty shell has one too.", "Energies are from the Fermi level, and states are counted down to −12 eV, or −17 for Hf 5d and V 3d. A shell may have gaps between its marks, so its centre is a mean and needn't be a level. Weight in a distant band can pull a mark far out, and the centre too.", "Densities of states are of both spins, and are converged to about 5%, except beside narrow peaks and in dips. Those at the Fermi level are averaged over about 0.1 eV, so beside a steep edge they take in its tail.", "The rest of the states lies in shells that aren't named, such as most elements' outer s, or in no orbital, as between the atoms. Most metals' empty p shells aren't projected on, so their neighbours' counts and shares take in part of that weight.", "These states are calculated without spin–orbit coupling, which would split Hf 5d and Ir 5d."], "structure": {"cell": {"a": 3.908, "c": 15.658}, "sites": [["Hf", "1a", 0, 0, 0], ["Hf", "2g", 0, 0, 0.2525], ["V", "1b", 0, 0, 0.5], ["Ir", "1c", 0.5, 0.5, 0], ["Ir", "1d", 0.5, 0.5, 0.5], ["Ir", "2h", 0.5, 0.5, 0.2542], ["Ir", "4i", 0, 0.5, 0.1273], ["Ir", "4i", 0, 0.5, 0.3833]], "relaxed_in": "r²SCAN", "starting_structure": "a guess, made by putting other elements into another crystal's structure, and relaxing or resizing it with learned potentials"}, "values": {"filled_shells": {"Hf 5d": {"electrons_per_atom": 3.1, "centre_eV": -3.38, "lower_mark_eV": -6.1, "upper_mark_eV": -0.7}, "V 3d": {"electrons_per_atom": 3.8, "centre_eV": -2.5, "lower_mark_eV": -5.7, "upper_mark_eV": -0.5}, "Ir 5d": {"electrons_per_atom": 7.9, "centre_eV": -3.23, "lower_mark_eV": -5.8, "upper_mark_eV": -0.9}}, "states_at_the_fermi_level_per_eV_per_atom": 0.57, "mean_states_per_eV_per_atom_in_ranges_from_the_fermi_level": {"−1.5 to 0 eV": 1.06, "−0.3 to 0 eV": 0.69, "0 to 0.3 eV": 0.47, "0 to 1.5 eV": 0.55}, "shares_at_the_fermi_level_percent": {"Ir 5d": 76, "Hf 5d": 6, "V 3d": 5, "the rest": 13}, "states_at_the_fermi_level_per_eV_per_atom_of_its_element": {"Hf 5d": 0.19, "V 3d": 0.45, "Ir 5d": 0.58}}, "ground_state": {"method": "r²SCAN", "program": "our DFT code", "energy_above_hull_meV_per_atom": 1, "magnetic_order": "none"}, "notes_on_the_results": {"notes": ["Within 1.5 eV of the Fermi level the density of states, per eV and atom and averaged over about 0.1 eV, is highest (1.46) at −1.15 eV. Within 1.5 eV of the Fermi level it is lowest (0.32) at +0.45 eV."]}, "run_times": {"this_property": ["Our DFT code, r²SCAN single point with density of states (16 atoms, 243 k-points, 1,445-point k-mesh for the density of states): 26 s on 16 vCPUs (AMD EPYC)."]}}